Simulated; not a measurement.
{"material": "amorphous Si₇₃Sc₂₇ oxynitride with 21% N", "family": "silicate, aluminate and oxynitride glasses", "design": {"Al": 0, "Mg": 0, "Sr": 0, "La": 0, "Y": 0, "Sc": 27, "Ta": 0, "Ti": 0, "nitrogen": 21}, "nominal_atomic_percent": {"Si": 27.16, "Sc": 10.04, "O": 49.61, "N": 13.19}, "method": "One small cell of this glass, which a learned potential quenched from the melt. r²SCAN in the DFT code relaxed the atoms without spin, in a cell whose volume the potential had set, and HSE06 was run on the result. A gap lies between a cell's highest filled and lowest empty levels at Γ, so tail and defect states count. The formation energy is from the elements' crystals and O₂ and N₂ molecules, with no correction. The quench is many orders of magnitude faster than any real melt's, and the glass has no hydrogen or pores, so a deposited film may be denser or lighter. This composition may crystallise, unmix or lose nitrogen when it is really melted.", "check_against_measurements": "None of these values has been checked against measurements.", "atoms_in_the_cell": {"N": 10, "O": 39, "Sc": 8, "Si": 21}, "shows_crystalline_order": false, "formation_energy_ev_per_atom": -2.667, "r2scan_gap_ev": 3.834, "hse06_gap_ev": 4.949, "relaxation": {"converged": true, "steps": 7, "energy_change_ev": -0.133, "largest_force_left_ev_per_angstrom": 0.043}, "structure_from_the_learned_potential": {"cubic_cell_side_angstrom": 10.066, "positions_angstrom": {"N": [[1.465, 1.261, 9.806], [1.444, 9.251, 7.898], [1.262, 8.625, 0.587], [4.204, 2.028, 0.546], [9.963, 7.368, 8.342], [0.176, 0.44, 2.277], [2.741, 9.17, 3.867], [0.752, 1.281, 4.443], [2.017, 3.729, 5.132], [6.914, 7.548, 9.335]], "O": [[2.507, 6.79, 9.228], [6.591, 9.872, 0.713], [8.501, 2.224, 8.479], [0.442, 7.833, 3.09], [8.451, 2.583, 3.157], [2.436, 5.694, 6.434], [2.705, 0.924, 2.164], [5.245, 0.236, 3.605], [1.874, 3.354, 1.488], [0.297, 5.853, 4.801], [6.33, 3.195, 9.503], [6.06, 3.328, 2.006], [3.928, 5.645, 4.168], [4.836, 6.915, 7.683], [9.108, 9.92, 9.988], [5.769, 1.744, 6.823], [8.296, 7.389, 4.22], [10.061, 4.267, 6.894], [0.161, 8.332, 5.689], [6.344, 3.203, 4.657], [7.46, 5.108, 3.237], [0.267, 6.134, 0.969], [3.59, 0.812, 8.05], [2.055, 4.198, 8.895], [6.977, 7.889, 6.501], [8.64, 4.603, 9.251], [8.728, 9.732, 7.313], [2.496, 6.625, 2.024], [1.418, 1.84, 7.108], [4.718, 9.553, 5.901], [5.811, 9.519, 8.129], [4.509, 4.102, 6.36], [3.293, 1.452, 5.184], [8.207, 0.208, 4.217], [7.457, 7.288, 1.686], [4.897, 8.219, 1.389], [4.354, 4.753, 0.214], [5.924, 7.441, 3.785], [7.008, 4.011, 7.127]], "Sc": [[0.353, 3.297, 8.544], [4.837, 0.32, 1.637], [6.877, 9.016, 4.91], [2.249, 5.072, 0.65], [7.695, 0.362, 8.845], [3.654, 5.485, 8.234], [3.927, 7.405, 3.177], [8.749, 6.55, 9.726]], "Si": [[0.425, 0.066, 0.648], [1.006, 4.917, 5.885], [7.588, 3.569, 8.588], [7.104, 3.51, 3.244], [5.929, 3.255, 6.2], [1.798, 2.092, 5.471], [1.371, 7.924, 9.042], [1.603, 0.286, 3.262], [9.95, 8.704, 7.257], [1.076, 7.354, 1.698], [9.9, 7.35, 4.488], [7.229, 6.689, 3.206], [3.37, 4.766, 5.337], [4.896, 0.434, 7.23], [9.283, 1.182, 3.537], [2.56, 2.03, 0.917], [6.416, 8.227, 0.726], [3.932, 0.073, 4.568], [1.987, 0.728, 8.225], [5.188, 3.388, 0.589], [6.137, 7.816, 7.853]]}}, "structure_relaxed_by_dft": {"cubic_cell_side_angstrom": 10.066, "positions_angstrom": {"N": [[1.483, 1.261, 9.818], [1.443, 9.256, 7.908], [1.247, 8.622, 0.589], [4.22, 2.028, 0.545], [9.957, 7.376, 8.355], [0.194, 0.432, 2.269], [2.769, 9.154, 3.869], [0.772, 1.247, 4.442], [2.026, 3.712, 5.115], [6.924, 7.571, 9.333]], "O": [[2.503, 6.801, 9.248], [6.608, 9.873, 0.726], [8.461, 2.238, 8.499], [0.405, 7.861, 3.094], [8.48, 2.577, 3.156], [2.442, 5.69, 6.409], [2.745, 0.927, 2.183], [5.267, 0.24, 3.648], [1.881, 3.332, 1.53], [0.32, 5.839, 4.762], [6.272, 3.337, 9.46], [6.091, 3.251, 1.98], [3.946, 5.612, 4.141], [4.836, 6.911, 7.732], [9.118, 9.956, 9.983], [5.76, 1.744, 6.801], [8.288, 7.345, 4.232], [10.059, 4.249, 6.853], [0.156, 8.303, 5.7], [6.342, 3.173, 4.626], [7.436, 5.088, 3.189], [0.248, 6.145, 0.989], [3.59, 0.841, 8.043], [1.985, 4.229, 8.939], [6.958, 7.896, 6.509], [8.648, 4.619, 9.187], [8.754, 9.765, 7.28], [2.474, 6.643, 2.043], [1.409, 1.845, 7.113], [4.716, 9.527, 5.921], [5.813, 9.554, 8.146], [4.511, 4.085, 6.341], [3.304, 1.434, 5.217], [8.21, 0.191, 4.203], [7.455, 7.295, 1.691], [4.896, 8.241, 1.41], [4.302, 4.772, 0.305], [5.92, 7.424, 3.78], [7.015, 4.012, 7.084]], "Sc": [[0.34, 3.302, 8.505], [4.912, 0.353, 1.654], [6.871, 8.993, 4.904], [2.208, 5.048, 0.715], [7.736, 0.355, 8.821], [3.608, 5.523, 8.273], [3.928, 7.395, 3.152], [8.736, 6.544, 9.727]], "Si": [[0.431, 0.069, 0.638], [1.021, 4.9, 5.864], [7.574, 3.589, 8.562], [7.116, 3.483, 3.221], [5.927, 3.252, 6.173], [1.806, 2.079, 5.472], [1.368, 7.932, 9.051], [1.627, 0.268, 3.248], [9.952, 8.705, 7.261], [1.055, 7.361, 1.712], [9.893, 7.339, 4.495], [7.225, 6.677, 3.196], [3.385, 4.754, 5.324], [4.887, 0.44, 7.227], [9.3, 1.161, 3.537], [2.579, 2.027, 0.93], [6.409, 8.231, 0.732], [3.944, 0.065, 4.586], [1.987, 0.734, 8.231], [5.168, 3.409, 0.586], [6.125, 7.842, 7.869]]}}, "run_times": ["a learned potential's quench at 7 K/ps in LAMMPS, 4 melts to a run, 4 runs (398 to 400 atoms): 4,118 to 4,441 s each on 4 vCPUs (AMD EPYC).", "a learned potential's quench of 6 small cells in LAMMPS (78 atoms): 321 s on 4 vCPUs (AMD EPYC).", "r²SCAN relaxation, 6 runs (78 atoms): 26 to 89 s each on 16 vCPUs (Intel Xeon).", "r²SCAN single point, 6 runs (78 atoms): 7 to 18 s each on 16 vCPUs (Intel Xeon).", "HSE06 single point, 6 runs (78 atoms): 21 to 33 s each on 16 vCPUs (Intel Xeon)."]}